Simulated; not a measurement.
{"subject": "a clean grain boundary", "material": "TiN (rock salt)", "boundary": "Σ41 (540)[001] symmetric tilt boundary", "method": "Plane-wave PAW DFT in our DFT code, at 0 K, without vibrations or spin–orbit coupling. The cell is a periodic bicrystal of 148 atoms, with two equivalent boundaries about 13 Å apart. r²SCAN relaxed its atoms (to 0.01 eV/Å, from a shaken start in place of the program's test for saddles) and its third vector, with the other two held at r²SCAN's bulk lattice. The boundary's energy is the bicrystal's excess over the perfect crystal, on the same k-points in the plane. The work of separation is the energy to part one boundary into two faces in the same repeat, so it has no plastic work and no larger reconstruction. The faces are as the cut leaves them, and may keep part of the boundary. They may also be rough, or rebuild within that repeat as they relax. r²SCAN relaxed the faces on a coarser mesh, and their energy is on the bicrystal's. The values in PBEsol and RPBE are single points on r²SCAN's structures, scaled evenly to each method's own bulk volume. The bicrystal's mesh has 64 k-points, a Gaussian smearing of 0.15 eV is extrapolated to none, and the smooth cutoff's middle is 510 eV in r²SCAN, 480 eV in PBEsol and 480 eV in RPBE. The search for lower electronic states was on for these energies.", "search": "Potentials only proposed the structures. 617 trials, many with annealing, varied the grains' slide and the boundary's number of atoms, in one coincidence cell alone, at the crystal's own composition. Most ran on the learned potential NEP89, and the learned potential PET-MAD ranked the best. The first two searches, which were independent, ended on the same energy. r²SCAN relaxed 4 candidates, and this is the lowest that ended soundly, or the simplest within 0.003 J/m² plus 0.7% of it. The cut is the weaker in r²SCAN of the two weakest that the potential found in 781 trials, in the boundary's own repeat and a larger one. It tried flat and wavy cuts, and others from annealing which side each atom goes to, on a fitted count of broken bonds.", "lab_check": "Our energies of conducting compounds' boundaries have no lab check, as we found no usable measurement.", "our_tests": "These are of samples from all our crystals. Of 62 boundaries searched again, about three times as long and from other seeds, 4 fell by 3 to 5% in energy and no other by over 1%. In 30, grains 1.7 times as thick changed the energy by 1.3% on average (at most 6.5%), and the excess volume by 0.03 Å (10% of its mean). Relaxing 13 again, with no symmetry and the program's own tolerances and test for saddles, left 12 within 0.5%, while one grain of the other transformed. On six, VASP's r²SCAN was within 3% of our DFT code's in the work of separation, and in the energy within 4%, or 0.003 J/m² for a twin of 0.02.", "doubts": ["Its work of separation is an upper bound, as a larger repeat or a further search may find a weaker cut.", "Some of these results are doubtful; see the notes after them."], "geometry": {"relation": "The upper grain is the lower one turned by 180° about the boundary's normal.", "disorientation_deg": 12.7, "lower_grain's_directions": {"x": "[001]", "y": "[4-50]"}, "r²SCAN_lattice_constants_A": [4.232, 4.232, 4.232], "in_series": ["symmetric tilt about [001], at 77.3° (the tilt angle, which is 0° on (100))"]}, "boundary_energy_J_m2": {"r²SCAN": 1.792, "PBEsol": 1.84, "RPBE": 1.54}, "work_of_separation_J_m2": {"r²SCAN": 2.65, "PBEsol": 2.69, "RPBE": 1.71}, "agreement": "The methods agree on the sign of the boundary's energy, and span 17% of r²SCAN's value. The methods agree on the sign of the work of separation, and span 37% of r²SCAN's value.", "r²SCAN_plain_faces": {"about": "r²SCAN relaxed the perfect crystal's slab, 14 Å thick or more and in its smallest repeat, at the flat cut on this plane that the potential found weakest. Where the grains' planes differ, it's the mean of their two slabs. They weren't rebuilt, and here lie well above the faces that the boundary's own cut leaves. The work to those faces is the work of that cleaving less the boundary's energy.", "work_of_cleaving_the_perfect_crystal_J_m2": 5.46, "work_of_separation_to_those_faces_J_m2": 3.66}, "r²SCAN_form": {"about": "A bond joins unlike atoms within 2.64 Å, so any between like atoms go uncounted. An atom is disturbed if its nearest shells, of twelve or more atoms, lie, as a root mean square, over a tenth of the shortest bond from their places in either grain. A hole's radius is the distance from its middle to the nearest nucleus. Counts are for one boundary.", "excess_volume_A3_per_A2": 0.28, "repeat_in_coincidence_cells": 1, "repeat's_area_A2": 57.3, "the_boundary's_plane_is": "no mirror or glide plane", "disturbed_atoms_per_nm2": 41.9, "net_bonds_missing_per_nm2": 8.7, "bonds_cut_in_separation_per_nm2": 24.4, "shortest_distances_A": {"bicrystal": {"N–N": 2.65, "N–Ti": 1.94, "Ti–Ti": 2.73}, "bulk": {"N–N": 2.99, "N–Ti": 2.12, "Ti–Ti": 2.99}}, "roomiest_hole's_radius_A": {"bicrystal": 2.14, "bulk": 1.83}}, "r²SCAN_sites": {"about": "The 12 most disturbed of the boundary's unlike sites, and then the bulk's.", "columns": ["element", "height_over_the_boundary_A", "in_each_repeat", "bonds", "shortest_bond_A", "mean_bond_A", "voronoi_volume_A3", "bader_charge_e"], "rows": [["Ti", -1.12, 1, 5, 1.96, 2.05, 10.3, 1.62], ["Ti", 1.6, 1, 5, 1.94, 2.04, 10.3, 1.66], ["N", -1.09, 1, 5, 1.97, 2.05, 10.1, -1.68], ["N", 1.55, 1, 5, 1.94, 2.04, 10.3, -1.68], ["Ti", -0.01, 1, 5, 2.06, 2.18, 12.2, 1.72], ["Ti", -1.6, 1, 5, 1.97, 2.09, 10.3, 1.86], ["Ti", 2.63, 1, 5, 1.94, 2.06, 10.4, 1.83], ["N", 0.08, 1, 5, 2.06, 2.14, 12.0, -1.82], ["N", 2.52, 1, 5, 1.94, 2.09, 10.9, -1.77], ["N", -1.87, 1, 6, 1.96, 2.17, 10.2, -1.82], ["N", 0.23, 1, 6, 2.03, 2.07, 8.8, -1.81], ["Ti", 0.24, 1, 6, 1.96, 2.06, 8.8, 1.87], ["Ti", "bulk", null, 6, 2.12, 2.12, 9.5, 1.83], ["N", "bulk", null, 6, 2.12, 2.12, 9.5, -1.83]]}, "r²SCAN_other_forms": [{"repeat_in_coincidence_cells": 1, "boundary_energy_J_m2": 1.847, "excess_volume_A3_per_A2": 0.67}, {"repeat_in_coincidence_cells": 1, "boundary_energy_J_m2": 1.899, "excess_volume_A3_per_A2": 0.76}], "r²SCAN_structure": {"about": "The relaxed bicrystal, in Cartesian Å. One boundary lies at z = 12.51, and the other at about 0.", "cell": [[4.232, 0.0, 0.0], [2.116, 13.55, 0.0], [0.0, 0.0, 25.018]], "atoms": ["N 4.23 3.49 0.08", "N 4.23 0.48 0.22", "Ti 4.23 11.07 0.23", "N 2.12 8.14 0.23", "N 2.12 11.07 0.23", "Ti 4.23 8.11 0.24", "Ti 2.12 0.46 0.25", "N 4.23 6.64 1.55", "Ti 2.12 6.63 1.60", "Ti 4.23 2.04 1.67", "Ti 2.12 9.56 1.70", "N 4.23 9.57 1.71", "N 4.23 12.52 1.76", "Ti 2.12 12.56 1.77", "N 2.12 1.99 1.80", "N 2.12 4.92 2.52", "Ti 4.23 5.03 2.63", "N 2.12 7.99 3.07", "Ti 4.23 7.99 3.09", "Ti 4.23 10.97 3.23", "N 2.12 10.96 3.24", "N 4.23 0.35 3.34", "Ti 2.12 0.32 3.37", "Ti 2.12 3.27 3.62", "N 4.23 3.23 3.66", "N 4.23 6.27 4.27", "Ti 2.12 6.29 4.32", "N 4.23 9.36 4.65", "Ti 2.12 9.32 4.65", "N 4.23 12.28 4.84", "Ti 2.12 12.27 4.86", "Ti 4.23 1.62 5.00", "N 2.12 1.62 5.04", "N 2.12 4.54 5.41", "Ti 4.23 4.56 5.44", "N 2.12 7.67 5.91", "Ti 4.23 7.65 5.93", "N 2.12 10.65 6.26", "Ti 4.23 10.64 6.27", "Ti 2.12 0.01 6.47", "N 4.23 0.01 6.47", "Ti 2.12 2.93 6.70", "N 4.23 2.91 6.73", "Ti 2.12 5.92 7.05", "N 4.23 5.92 7.09", "N 4.23 9.03 7.58", "Ti 2.12 8.97 7.61", "Ti 2.12 11.96 7.92", "N 4.23 11.95 7.92", "Ti 4.23 1.30 8.11", "N 2.12 1.29 8.13", "N 2.12 4.23 8.33", "Ti 4.23 4.27 8.35", "Ti 4.23 7.29 8.67", "N 2.12 7.29 8.70", "Ti 4.23 10.29 9.33", "N 2.12 10.32 9.34", "N 2.12 13.26 9.57", "Ti 4.23 13.23 9.60", "Ti 2.12 2.64 9.72", "N 4.23 2.62 9.73", "Ti 2.12 5.63 9.87", "N 4.23 5.59 9.92", "N 4.23 8.77 10.64", "Ti 2.12 8.87 10.91", "Ti 2.12 11.73 11.07", "N 4.23 11.66 11.08", "N 2.12 1.06 11.19", "Ti 4.23 1.04 11.20", "N 2.12 4.01 11.26", "Ti 4.23 4.01 11.27", "Ti 4.23 6.95 11.38", "N 2.12 6.97 11.41", "Ti 4.23 10.17 12.49", "N 2.12 10.06 12.59", "N 2.12 13.07 12.73", "Ti 2.12 2.48 12.73", "N 4.23 5.41 12.74", "N 4.23 2.48 12.74", "Ti 2.12 5.44 12.75", "Ti 4.23 13.09 12.76", "N 2.12 6.91 14.06", "Ti 4.23 6.92 14.11", "Ti 2.12 11.51 14.18", "Ti 4.23 3.99 14.21", "N 2.12 3.98 14.22", "N 2.12 1.03 14.27", "Ti 4.23 0.99 14.28", "N 4.23 11.56 14.31", "N 4.23 8.63 15.03", "Ti 2.12 8.52 15.14", "N 4.23 5.56 15.58", "Ti 2.12 5.56 15.60", "Ti 2.12 2.58 15.74", "N 4.23 2.59 15.75", "N 2.12 13.20 15.85", "Ti 4.23 13.23 15.88", "Ti 4.23 10.28 16.13", "N 2.12 10.32 16.17", "N 2.12 7.28 16.78", "Ti 4.23 7.26 16.83", "N 2.12 4.19 17.16", "Ti 4.23 4.23 17.16", "N 2.12 1.27 17.35", "Ti 4.23 1.28 17.37", "Ti 2.12 11.93 17.51", "N 4.23 11.93 17.55", "N 4.23 9.01 17.92", "Ti 2.12 8.99 17.95", "N 4.23 5.88 18.42", "Ti 2.12 5.90 18.44", "N 4.23 2.90 18.77", "Ti 2.12 2.91 18.78", "Ti 4.23 13.54 18.98", "N 2.12 13.54 18.98", "Ti 4.23 10.61 19.21", "N 2.12 10.64 19.24", "Ti 4.23 7.63 19.56", "N 2.12 7.63 19.60", "N 2.12 4.52 20.09", "Ti 4.23 4.58 20.12", "Ti 4.23 1.59 20.43", "N 2.12 1.60 20.43", "Ti 2.12 12.25 20.62", "N 4.23 12.26 20.64", "N 4.23 9.32 20.84", "Ti 2.12 9.28 20.86", "Ti 2.12 6.26 21.18", "N 4.23 6.26 21.21", "Ti 2.12 3.26 21.84", "N 4.23 3.23 21.85", "N 4.23 0.29 22.08", "Ti 2.12 0.32 22.11", "Ti 4.23 10.91 22.23", "N 2.12 10.93 22.24", "Ti 4.23 7.92 22.38", "N 2.12 7.96 22.43", "N 2.12 4.78 23.15", "Ti 4.23 4.68 23.42", "Ti 4.23 1.82 23.58", "N 2.12 1.89 23.59", "N 4.23 12.49 23.70", "Ti 2.12 12.51 23.70", "N 4.23 9.54 23.77", "Ti 2.12 9.54 23.78", "Ti 2.12 6.60 23.89", "N 4.23 6.58 23.92", "Ti 2.12 3.38 25.00"]}, "notes_on_the_results": {"doubts": ["Few or none of the search's random starts led straight to this form, so a lower one may well exist.", "A lower candidate was set aside, since its grains had distorted to their middles or its relaxation hadn't ended."]}, "run_times": ["search for the boundary's low forms, on the learned potential NEP89 (in LAMMPS) and the learned potential PET-MAD, 2 runs: 518 to 522 s each on 16 vCPUs (AMD EPYC).", "r²SCAN relaxation of the bulk, in our DFT code (2 atoms): 16 s on 16 vCPUs (AMD EPYC).", "r²SCAN relaxation of one form of the boundary, with single points of it and of the perfect crystal, in our DFT code, 4 runs (140 to 148 atoms): 294 to 1,075 s each on 32 vCPUs (AMD EPYC, AMD EPYC 9755).", "r²SCAN single points of the bicrystal and the perfect crystal, in our DFT code, 3 runs (140 to 148 atoms): 1,099 to 2,467 s each on 32 vCPUs (AMD EPYC, Intel Xeon).", "search for the weakest cut, on the learned potential PET-MAD, 2 runs (148 to 296 atoms): 120 to 221 s each on 16 vCPUs (AMD EPYC, Intel Xeon).", "r²SCAN relaxation and single point of the cleaved cell, in our DFT code, 2 runs (148 atoms): 1,629 to 1,802 s each on 32 vCPUs (Intel Xeon).", "search for the weakest cut, by annealing on broken bonds and then on the learned potential PET-MAD, 2 runs (148 to 296 atoms): 178 to 339 s each on 16 vCPUs (Intel Xeon).", "r²SCAN relaxation and single point of the cleaved cell, in our DFT code, 2 runs (148 atoms): 103 to 110 s each on one H100.", "PBEsol relaxation of the bulk, in our DFT code (2 atoms): 14 s on 16 vCPUs (AMD EPYC).", "PBEsol single points of the bicrystal and the perfect crystal, in our DFT code (148 atoms): 524 s on 32 vCPUs (AMD EPYC).", "PBEsol single point of the cleaved cell, in our DFT code (148 atoms): 44 s on one H100.", "RPBE relaxation of the bulk, in our DFT code (2 atoms): 17 s on 16 vCPUs (AMD EPYC).", "RPBE single points of the bicrystal and the perfect crystal, in our DFT code (148 atoms): 817 s on 32 vCPUs (Intel Xeon).", "RPBE single point of the cleaved cell, in our DFT code (148 atoms): 40 s on one H100.", "search for the perfect crystal's weakest flat cut, on the learned potential PET-MAD (86 atoms): 30 s on 8 vCPUs (AMD EPYC).", "r²SCAN relaxation and single point of the cleaved cell, in our DFT code (86 atoms): 1,312 s on 16 vCPUs (Intel Xeon)."]}